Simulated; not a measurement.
{"series": "Wet etching by HF₂⁻ with NH₄⁺, with 3 further water molecules: Si–OSiH₃, with OSiH₃ or CH₃ on the centre", "what_changes": "the number of CH₃ groups on the centre", "about": "These values are gathered from the members' own records, and the series may have further members that aren't given here. A pair of members is compared in the methods that have both. The methods disagree on it if two put it in opposite orders, each by more than any stated margin, and it's otherwise too close to tell if one is within that margin. Signs are counted likewise. A percentage is null where the mean size is within the margin. Agreement between methods doesn't show that they're right.", "quantities": [{"quantity": "the free-energy barrier at 25 °C, in kJ/mol, as the largest rise from the separate reactants, their complex or an intermediate", "methods_and_checks": ["Each cluster is a free molecule, whose name gives the bond that breaks after a dash, or as atoms 1 and 2 of its SMILES, and one step's rate isn't a film's etch rate. The functionals' values are def2-TZVPD single points by PySCF 2.15.1, in SMD water unless another continuum is named, on B3LYP-D4's structures, which a learned potential proposed, and with B3LYP-D4's vibrations. Any CCSD(T) is Psi4 1.11's DLPNO, with MP2's correction to the basis limit and ωB97M-V's solvation. The separate reactants are the cluster alone, and the etchant with its waters, each at 1 mol/L but for water, which is pure. Every method's barrier is along the path whose top is the lowest found by ωB97M-V, though it may start from a minimum beside that path, and every method's highest free energy is on that same path, which needn't be the lowest by the other methods. These calculations missed their check against measurements. ωB97M-V's barriers are 13 kJ/mol (17%) off on average for molecules in water, and order 49 of 53 clearly different pairs rightly, but its differences are about as far off as the measured ones are large. Against films' etch rates it's 27 kJ/mol (30%) off for Si, Ge and their compounds, and 44 (54%) too low for metals' oxides. It orders only 24 of 35 clear pairs of films rightly, and wrongly makes nitride faster than silica in dilute HF, and Ge slower than Si in H₂O₂.", "The etchant's parts start together, and the cost of bringing them together from a dilute bath is left out."], "members": [{"member": "Si(OSiH₃)₃–OSiH₃", "note": "Associative. Its zero leaves out the coming together of HF₂⁻ and NH₄⁺ from a dilute bath, whose free energy is +11 kJ/mol by ωB97M-V at 1 mol/L, from three waters round each.", "ωB97M-V": 60.5, "PBE0-D3(BJ)": 62.4, "r²SCAN-D4": 52.5, "LC-ωPBE-D3(BJ)": 58.0, "ωB97M-V in C-PCM": 69.2}, {"member": "Si(OSiH₃)₂(CH₃)–OSiH₃", "note": "Associative. Its zero leaves out the coming together of HF₂⁻ and NH₄⁺ from a dilute bath, whose free energy is +11 kJ/mol by ωB97M-V at 1 mol/L, from three waters round each.", "ωB97M-V": 62.9, "PBE0-D3(BJ)": 71.5, "r²SCAN-D4": 63.9, "LC-ωPBE-D3(BJ)": 68.3, "ωB97M-V in C-PCM": 66.8}, {"member": "Si(OSiH₃)(CH₃)₂–OSiH₃", "note": "Associative. Its zero leaves out the coming together of HF₂⁻ and NH₄⁺ from a dilute bath, whose free energy is +11 kJ/mol by ωB97M-V at 1 mol/L, from three waters round each.", "ωB97M-V": 77.6, "PBE0-D3(BJ)": 80.8, "r²SCAN-D4": 72.5, "LC-ωPBE-D3(BJ)": 82.9, "ωB97M-V in C-PCM": 87.2}, {"member": "Si(CH₃)₃–OSiH₃", "note": "Direct. Its zero leaves out the coming together of HF₂⁻ and NH₄⁺ from a dilute bath, whose free energy is +11 kJ/mol by ωB97M-V at 1 mol/L, from three waters round each.", "ωB97M-V": 73.5, "PBE0-D3(BJ)": 84.8, "r²SCAN-D4": 77.1, "LC-ωPBE-D3(BJ)": 77.9, "ωB97M-V in C-PCM": 87.7}], "agreement": {"margin": 4.0, "all methods": {"on_each_member's_sign": {"agree": 4, "disagree": 0}, "on_each_pair's_order": {"agree": 4, "disagree": 1, "too_close_to_tell": 1}}, "PBE0-D3(BJ) against ωB97M-V": {"on_each_member's_sign": {"agree": 4, "disagree": 0}, "on_each_pair's_order": {"agree": 4, "disagree": 0, "too_close_to_tell": 2}, "mean_difference": 6.25, "mean_absolute_difference_as_percent_of_the_mean_size": 9.1, "mean_absolute_difference_in_changes_between_members_as_percent_of_their_mean_size": 54.3}, "r²SCAN-D4 against ωB97M-V": {"on_each_member's_sign": {"agree": 4, "disagree": 0}, "on_each_pair's_order": {"agree": 4, "disagree": 1, "too_close_to_tell": 1}, "mean_difference": -2.12, "mean_absolute_difference_as_percent_of_the_mean_size": 6.4, "mean_absolute_difference_in_changes_between_members_as_percent_of_their_mean_size": 66.1}, "LC-ωPBE-D3(BJ) against ωB97M-V": {"on_each_member's_sign": {"agree": 4, "disagree": 0}, "on_each_pair's_order": {"agree": 5, "disagree": 0, "too_close_to_tell": 1}, "mean_difference": 3.15, "mean_absolute_difference_as_percent_of_the_mean_size": 6.4, "mean_absolute_difference_in_changes_between_members_as_percent_of_their_mean_size": 39.7}, "ωB97M-V in C-PCM against ωB97M-V": {"on_each_member's_sign": {"agree": 4, "disagree": 0}, "on_each_pair's_order": {"agree": 4, "disagree": 0, "too_close_to_tell": 2}, "mean_difference": 9.1, "mean_absolute_difference_as_percent_of_the_mean_size": 13.3, "mean_absolute_difference_in_changes_between_members_as_percent_of_their_mean_size": 51.4}}}, {"quantity": "the path's highest free energy above the separate reactants at 25 °C, in kJ/mol", "methods_and_checks": ["Each cluster is a free molecule, whose name gives the bond that breaks after a dash, or as atoms 1 and 2 of its SMILES, and one step's rate isn't a film's etch rate. The functionals' values are def2-TZVPD single points by PySCF 2.15.1, in SMD water unless another continuum is named, on B3LYP-D4's structures, which a learned potential proposed, and with B3LYP-D4's vibrations. Any CCSD(T) is Psi4 1.11's DLPNO, with MP2's correction to the basis limit and ωB97M-V's solvation. The separate reactants are the cluster alone, and the etchant with its waters, each at 1 mol/L but for water, which is pure. Every method's barrier is along the path whose top is the lowest found by ωB97M-V, though it may start from a minimum beside that path, and every method's highest free energy is on that same path, which needn't be the lowest by the other methods. These calculations missed their check against measurements. ωB97M-V's barriers are 13 kJ/mol (17%) off on average for molecules in water, and order 49 of 53 clearly different pairs rightly, but its differences are about as far off as the measured ones are large. Against films' etch rates it's 27 kJ/mol (30%) off for Si, Ge and their compounds, and 44 (54%) too low for metals' oxides. It orders only 24 of 35 clear pairs of films rightly, and wrongly makes nitride faster than silica in dilute HF, and Ge slower than Si in H₂O₂.", "The etchant's parts start together, and the cost of bringing them together from a dilute bath is left out."], "members": [{"member": "Si(OSiH₃)₃–OSiH₃", "ωB97M-V": 60.5, "PBE0-D3(BJ)": 62.4, "r²SCAN-D4": 52.5, "LC-ωPBE-D3(BJ)": 58.0, "ωB97M-V in C-PCM": 69.2}, {"member": "Si(OSiH₃)₂(CH₃)–OSiH₃", "ωB97M-V": 62.9, "PBE0-D3(BJ)": 71.5, "r²SCAN-D4": 63.9, "LC-ωPBE-D3(BJ)": 68.3, "ωB97M-V in C-PCM": 66.8}, {"member": "Si(OSiH₃)(CH₃)₂–OSiH₃", "ωB97M-V": 77.6, "PBE0-D3(BJ)": 80.8, "r²SCAN-D4": 72.5, "LC-ωPBE-D3(BJ)": 82.9, "ωB97M-V in C-PCM": 87.2}, {"member": "Si(CH₃)₃–OSiH₃", "ωB97M-V": 73.5, "PBE0-D3(BJ)": 84.8, "r²SCAN-D4": 77.1, "LC-ωPBE-D3(BJ)": 77.9, "ωB97M-V in C-PCM": 87.7}], "agreement": {"margin": 4.0, "all methods": {"on_each_member's_sign": {"agree": 4, "disagree": 0}, "on_each_pair's_order": {"agree": 4, "disagree": 1, "too_close_to_tell": 1}}, "PBE0-D3(BJ) against ωB97M-V": {"on_each_member's_sign": {"agree": 4, "disagree": 0}, "on_each_pair's_order": {"agree": 4, "disagree": 0, "too_close_to_tell": 2}, "mean_difference": 6.25, "mean_absolute_difference_as_percent_of_the_mean_size": 9.1, "mean_absolute_difference_in_changes_between_members_as_percent_of_their_mean_size": 54.3}, "r²SCAN-D4 against ωB97M-V": {"on_each_member's_sign": {"agree": 4, "disagree": 0}, "on_each_pair's_order": {"agree": 4, "disagree": 1, "too_close_to_tell": 1}, "mean_difference": -2.12, "mean_absolute_difference_as_percent_of_the_mean_size": 6.4, "mean_absolute_difference_in_changes_between_members_as_percent_of_their_mean_size": 66.1}, "LC-ωPBE-D3(BJ) against ωB97M-V": {"on_each_member's_sign": {"agree": 4, "disagree": 0}, "on_each_pair's_order": {"agree": 5, "disagree": 0, "too_close_to_tell": 1}, "mean_difference": 3.15, "mean_absolute_difference_as_percent_of_the_mean_size": 6.4, "mean_absolute_difference_in_changes_between_members_as_percent_of_their_mean_size": 39.7}, "ωB97M-V in C-PCM against ωB97M-V": {"on_each_member's_sign": {"agree": 4, "disagree": 0}, "on_each_pair's_order": {"agree": 4, "disagree": 0, "too_close_to_tell": 2}, "mean_difference": 9.1, "mean_absolute_difference_as_percent_of_the_mean_size": 13.3, "mean_absolute_difference_in_changes_between_members_as_percent_of_their_mean_size": 51.4}}}]}